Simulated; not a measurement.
{"material": "amorphous Si₈₆Al₇Y₇ oxynitride with 14% N", "family": "silicate, aluminate and oxynitride glasses", "design": {"Al": 7, "Mg": 0, "Sr": 0, "La": 0, "Y": 7, "Sc": 0, "Ta": 0, "Ti": 0, "nitrogen": 14}, "nominal_atomic_percent": {"Si": 30.67, "Al": 2.5, "Y": 2.5, "O": 55.33, "N": 9.01}, "method": "One small cell of this glass, which a learned potential quenched from the melt. r²SCAN in the DFT code relaxed the atoms without spin, in a cell whose volume the potential had set, and HSE06 was run on the result. A gap lies between a cell's highest filled and lowest empty levels at Γ, so tail and defect states count. The formation energy is from the elements' crystals and O₂ and N₂ molecules, with no correction. The quench is many orders of magnitude faster than any real melt's, and the glass has no hydrogen or pores, so a deposited film may be denser or lighter. This composition may crystallise, unmix or lose nitrogen when it is really melted.", "check_against_measurements": "None of these values has been checked against measurements.", "atoms_in_the_cell": {"Al": 2, "N": 8, "O": 44, "Si": 25, "Y": 2}, "shows_crystalline_order": false, "formation_energy_ev_per_atom": -2.622, "r2scan_gap_ev": 3.662, "hse06_gap_ev": 4.693, "relaxation": {"converged": true, "steps": 9, "energy_change_ev": -0.119, "largest_force_left_ev_per_angstrom": 0.04}, "structure_from_the_learned_potential": {"cubic_cell_side_angstrom": 10.402, "positions_angstrom": {"Al": [[1.737, 0.197, 8.801], [5.484, 3.482, 3.907]], "N": [[10.092, 0.241, 2.1], [10.388, 7.923, 0.826], [2.296, 4.425, 0.003], [9.457, 8.958, 5.752], [8.062, 0.775, 7.034], [5.317, 0.272, 2.777], [7.985, 0.42, 4.174], [0.28, 6.851, 6.505]], "O": [[0.026, 7.353, 3.614], [3.786, 6.007, 1.799], [9.076, 3.626, 4.399], [2.826, 7.251, 10.114], [4.285, 4.168, 4.971], [7.511, 7.755, 10.334], [6.922, 9.241, 8.253], [9.197, 7.92, 8.418], [8.977, 10.007, 10.004], [2.606, 6.015, 5.73], [8.552, 6.453, 1.85], [8.845, 4.109, 8.145], [1.415, 2.091, 8.638], [0.748, 4.092, 5.695], [0.598, 9.759, 7.738], [10.05, 1.593, 5.917], [8.514, 6.257, 4.946], [5.862, 2.039, 4.802], [7.937, 9.088, 2.171], [6.771, 4.65, 3.692], [5.307, 2.94, 2.256], [7.511, 1.294, 1.681], [1.109, 2.608, 1.458], [4.73, 6.633, 4.336], [1.115, 10.38, 10.381], [5.441, 1.589, 0.073], [4.87, 5.996, 6.966], [1.79, 4.688, 7.879], [5.404, 0.947, 7.934], [6.436, 3.217, 8.577], [6.004, 7.312, 2.108], [7.199, 4.365, 6.191], [4.631, 5.408, 9.663], [0.614, 5.4, 1.966], [2.496, 0.424, 2.407], [9.979, 4.133, 10.375], [5.945, 9.999, 5.716], [3.15, 9.636, 8.68], [3.825, 2.903, 8.699], [4.149, 9.419, 0.653], [0.899, 2.068, 3.839], [3.692, 8.456, 2.948], [5.008, 7.819, 8.952], [6.921, 5.8, 8.492]], "Si": [[1.075, 1.287, 2.405], [7.923, 4.741, 4.765], [3.75, 8.572, 9.707], [7.288, 4.32, 7.777], [6.203, 0.549, 4.364], [0.873, 4.129, 0.932], [5.242, 2.161, 8.966], [7.467, 7.677, 1.597], [2.332, 3.506, 8.902], [0.019, 2.872, 4.911], [10.254, 8.43, 7.206], [3.855, 9.896, 2.206], [8.099, 8.86, 9.254], [3.354, 5.774, 0.234], [4.169, 5.66, 5.509], [4.542, 7.068, 2.799], [6.545, 0.064, 7.204], [8.424, 0.222, 2.538], [1.324, 5.421, 6.478], [5.309, 6.308, 8.489], [10.309, 9.595, 0.67], [5.873, 1.571, 1.666], [8.889, 0.26, 5.647], [10.208, 6.842, 2.077], [9.724, 7.342, 5.077]], "Y": [[9.046, 5.937, 9.7], [9.531, 2.015, 8.21]]}}, "structure_relaxed_by_dft": {"cubic_cell_side_angstrom": 10.402, "positions_angstrom": {"Al": [[1.744, 0.19, 8.811], [5.515, 3.487, 3.876]], "N": [[10.119, 0.199, 2.1], [10.389, 7.878, 0.801], [2.263, 4.451, 0.014], [9.461, 8.947, 5.766], [8.06, 0.784, 7.041], [5.337, 0.286, 2.784], [8.009, 0.396, 4.186], [0.301, 6.848, 6.503]], "O": [[0.022, 7.389, 3.607], [3.781, 6.01, 1.825], [9.04, 3.585, 4.416], [2.832, 7.282, 10.151], [4.314, 4.164, 4.938], [7.525, 7.76, 10.346], [6.918, 9.275, 8.28], [9.187, 7.909, 8.418], [8.994, 9.992, 10.016], [2.585, 5.976, 5.668], [8.541, 6.434, 1.858], [8.81, 4.153, 8.14], [1.402, 2.095, 8.668], [0.728, 4.072, 5.698], [0.607, 9.729, 7.769], [10.059, 1.57, 5.922], [8.553, 6.237, 4.944], [5.958, 2.061, 4.764], [7.968, 9.075, 2.171], [6.788, 4.678, 3.66], [5.337, 2.954, 2.22], [7.545, 1.29, 1.702], [1.064, 2.594, 1.43], [4.737, 6.65, 4.341], [1.146, 10.339, 10.392], [5.5, 1.578, 0.066], [4.806, 5.952, 6.97], [1.821, 4.674, 7.866], [5.393, 0.957, 7.924], [6.433, 3.218, 8.553], [5.99, 7.336, 2.104], [7.162, 4.38, 6.168], [4.583, 5.412, 9.658], [0.595, 5.384, 1.995], [2.52, 0.46, 2.387], [9.965, 4.155, 10.372], [5.962, 10.016, 5.722], [3.162, 9.643, 8.671], [3.82, 2.882, 8.745], [4.149, 9.457, 0.648], [0.862, 2.061, 3.818], [3.678, 8.475, 2.942], [4.991, 7.825, 8.938], [6.869, 5.804, 8.482]], "Si": [[1.079, 1.275, 2.391], [7.915, 4.742, 4.749], [3.752, 8.592, 9.719], [7.254, 4.348, 7.747], [6.219, 0.555, 4.365], [0.846, 4.128, 0.946], [5.253, 2.164, 8.976], [7.465, 7.673, 1.614], [2.335, 3.509, 8.921], [10.397, 2.857, 4.908], [10.264, 8.419, 7.208], [3.879, 9.914, 2.213], [8.102, 8.866, 9.257], [3.334, 5.793, 0.259], [4.156, 5.642, 5.476], [4.531, 7.093, 2.808], [6.535, 0.073, 7.206], [8.454, 0.206, 2.554], [1.331, 5.393, 6.464], [5.255, 6.307, 8.48], [10.329, 9.559, 0.672], [5.913, 1.58, 1.668], [8.896, 0.247, 5.657], [10.203, 6.835, 2.088], [9.736, 7.342, 5.075]], "Y": [[9.024, 5.952, 9.739], [9.501, 2.057, 8.209]]}}, "run_times": ["a learned potential's quench at 7 K/ps in LAMMPS, 4 melts to a run, 4 runs (398 to 401 atoms): 3,065 to 5,656 s each on 4 vCPUs (AMD EPYC, Intel Xeon).", "a learned potential's quench of 6 small cells in LAMMPS (81 atoms): 298 s on 4 vCPUs (AMD EPYC).", "r²SCAN relaxation, 6 runs (76 to 84 atoms): 18 to 97 s each on 16 vCPUs (AMD EPYC, Intel Xeon).", "r²SCAN single point, 6 runs (76 to 84 atoms): 6 to 13 s each on 16 vCPUs (AMD EPYC, Intel Xeon).", "HSE06 single point, 6 runs (76 to 84 atoms): 11 to 29 s each on 16 vCPUs (AMD EPYC, Intel Xeon)."]}